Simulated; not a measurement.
{"series": "The size of B on a site of C in crystals with a gap, at the charge -1", "what_changes": "the host", "about": "These values are gathered from the members' own records, and the series may have further members that aren't given here. A pair of members is compared in the methods that have both. The methods disagree on it if two put it in opposite orders, each by more than any stated margin, and it's otherwise too close to tell if one is within that margin. Signs are counted likewise. A percentage is null where the mean size is within the margin. Agreement between methods doesn't show that they're right.", "quantities": [{"quantity": "the relaxation volume with the Fermi level tied to the valence band's edge, in Å³", "methods_and_checks": ["Plane-wave PAW DFT, from supercells' stresses, with each method on its own lattice. Against measurements, and as a share of their mean size, HSE06 missed the volumes of 12 dopants in Si, Ge, GaAs and diamond by 20% on average, the pressure shifts of 16 levels in Si, Ge, GaAs and InP by 19%, and the traceless dipoles of 6 defects in Si and diamond by 26%, with every clear sign right. Most of those levels' shifts are largely the band's own. No other host was checked, and so no oxide or nitride."], "members": [{"member": "3C-SiC", "HSE06": 5.3, "DD-r²SCAN": 5.4, "r²SCAN": 5.3}, {"member": "4H-SiC", "HSE06": 5.2, "DD-r²SCAN": 5.3, "r²SCAN": 5.2}, {"member": "diamond", "HSE06": 1.8, "DD-r²SCAN": 1.8, "r²SCAN": 1.8}], "agreement": {"margin": 0.7, "all methods": {"on_each_member's_sign": {"agree": 3, "disagree": 0}, "on_each_pair's_order": {"agree": 2, "disagree": 0, "too_close_to_tell": 1}}, "DD-r²SCAN against HSE06": {"on_each_member's_sign": {"agree": 3, "disagree": 0}, "on_each_pair's_order": {"agree": 2, "disagree": 0, "too_close_to_tell": 1}, "mean_difference": 0.0667, "mean_absolute_difference_as_percent_of_the_mean_size": 1.6, "mean_absolute_difference_in_changes_between_members_as_percent_of_their_mean_size": 2.9}, "r²SCAN against HSE06": {"on_each_member's_sign": {"agree": 3, "disagree": 0}, "on_each_pair's_order": {"agree": 2, "disagree": 0, "too_close_to_tell": 1}, "mean_difference": 0.0, "mean_absolute_difference_as_percent_of_the_mean_size": 0.0, "mean_absolute_difference_in_changes_between_members_as_percent_of_their_mean_size": 0.0}}}]}